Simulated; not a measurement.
{"material": "Fm-3m SrSe(100) on F-43m BeS(100)", "family": "junctions of semiconductors and insulators", "design": {"substrate": "BeS", "film": "SrSe", "fit": 1}, "method": "One abrupt interface between two stoichiometric slabs in vacuum, at 0 K, with the film strained to the substrate. Indices are on the axes of each space group's standard setting. Each crystal was relaxed beforehand in r²SCAN+rVV10 in VASP. The learned potential PET-MAD ranked its faces and endings, and with D3 chose the arrangement, and but for magnetic metals and some other magnets set the film's thinning and inner displacements and each slab's far face, which DFT holds as they are. r²SCAN+rVV10 in our DFT code (PAW, 480 eV, dipole correction) relaxed up to 6 Å on each side of the interface, and the same atoms of each slab alone, for up to three pairs of endings. The values are those of the pair with the highest work of separation less the cost of its two cuts, which is the potential's less what the bare slabs gain in DFT. Band edges are those of the unstrained bulk crystals in HSE06, plus any spin–orbit shift from r²SCAN in VASP, lined up by the atoms' potentials in each slab's middle, and followed to the interface along any field there.", "check_against_measurements": {"summary": "The valence offsets were compared with published measurements on 103 pairs, whatever face was measured, and the conduction offsets on 40, many of them derived from measured gaps. They were 0.91 and 0.93 eV off (root mean square). Half of the valence offsets were within 0.38 eV, but 19 missed by over 1 eV, and the worst by 3.9 eV. Sorted afterwards, those with a face that is said to be made neutral by a partly filled plane, or with a warning of a field, did no better than predicting no change, and those with a gap of over 6 eV were about 1.2 eV off. The work and the dipole are unchecked. About a fifth of the library was added after this comparison: most of its magnets, ordered alloys and semimetals, every crystal of over 24 atoms, and those with Pr, Nd or a noble gas.", "properties": {"valence offset": {"bar": "missed, with a mean error in a change of 0.92 eV, against a bar of 0.35 and 1.76 for predicting no change", "least_change_taken_as_resolved": "0.95 eV"}, "conduction offset": {"bar": "missed, with a mean error in a change of 0.70 eV, against a bar of 0.35 and 1.42 for predicting no change", "least_change_taken_as_resolved": "0.95 eV"}}}, "known_limit": "Our DFT code often warns that a k-mesh, which is shifted off Γ, lacks the crystal's symmetry. For 107 bulk crystals with that warning, the HSE06 gaps were within 0.1 eV of VASP's. Its effect on the slabs is untested.", "warnings": ["Nothing tests how far the two crystals would react in time, or whether this interface could be grown. Other faces, endings or oxygen contents can give very different values."], "caution": "Some of these results are doubtful; see the notes after them.", "substrate": {"formula": "BeS", "space_group": "F-43m", "lattice_lengths_A": [4.865, 4.865, 4.865], "face": "(100)", "cells_in_the_ending": 2, "outer_planes_before_relaxing": "Be, S₂ at 1.2 Å, Be₂ at 2.4 Å", "on_the_relaxed_bare_face": "each element's outermost atom lies at a depth of 0.0 Å for Be and 0.2 Å for S", "hse06_gap_eV": 4.08, "r2scan_rvv10_gap_without_spin_orbit_coupling_eV": 3.53, "spin_orbit_coupling_included": false, "bare_ionisation_energy_eV": 6.96, "bare_electron_affinity_eV": 2.88}, "film": {"formula": "SrSe", "space_group": "Fm-3m", "lattice_lengths_A": [6.251, 6.251, 6.251], "face": "(100)", "cells_in_the_ending": 1, "outer_planes_before_relaxing": "SrSe, SrSe at 3.1 Å", "on_the_relaxed_bare_face": "each element's outermost atom lies at a depth of 0.0 Å for Se and 0.1 Å for Sr", "note": "The lattice lengths are the unstrained crystal's, and the bare levels the strained film's.", "hse06_gap_eV": 2.94, "r2scan_rvv10_gap_without_spin_orbit_coupling_eV": 2.6, "spin_orbit_coupling_included": true, "bare_ionisation_energy_eV": 4.86, "bare_electron_affinity_eV": 1.92}, "fit": "5 cells of SrSe(100) on 8 of BeS(100), with [031] along [001], in 94.7 Å² and 188 atoms; the film is strained by −1.6% and −1.6% in the plane and +0.7% along its normal", "values": {"valence_offset_eV": 0.98, "conduction_offset_eV": -0.16, "work_of_separation_J_per_m2": 0.78, "shortest_distance_across_A": 2.2, "interface_dipole_eV": -1.13, "alignment": "straddling (type I), with the lower conduction edge in SrSe and the higher valence edge in SrSe"}, "standard_errors": {}, "definitions": {"valence_offset_eV": "The film's valence edge less the substrate's.", "conduction_offset_eV": "The film's conduction edge less the substrate's.", "work_of_separation_J_per_m2": "The energy to part the interface into two relaxed slabs, with the film still strained.", "shortest_distance_across_A": "The shortest distance between an atom of the substrate and one of the film.", "interface_dipole_eV": "How far joining raises the film's levels against the substrate's, from where a common vacuum level puts them."}, "search": ["the learned potential PET-MAD, with D3's dispersion, relaxed 32 placings of 2 pairs of endings, and has a work of separation of 0.86 J/m² for this one", "BeS(100) is made neutral by a partly filled outer plane, and ends, before relaxing and in 2 cells of its face, in Be, S₂ at 1.2 Å, Be₂ at 2.4 Å", "SrSe ends, before relaxing and in one cell of its face, in SrSe, SrSe at 3.1 Å"], "other_endings": ["in the same DFT with BeS ending in S, Be₂ at 1.2 Å, S₂ at 2.4 Å, which ranks 0.66 J/m² behind: valence offset +3.44 eV, conduction offset +2.30 eV, dipole −0.35 eV and work of separation 0.20 J/m², with a bare ionisation energy of 8.64 eV for BeS and Sr–S nearest across (its joined cell's furthest atom, of Be, moved 0.47 Å)"], "bonding": "shortest distance across 2.20 Å (Se–Be, the film's atom first); contacts within 1.17 times their covalent radii and 0.7 Å of both atoms' shortest: Se–Be 3.2 per nm² at 2.20–2.23 Å, Sr–S 7.4 per nm² at 3.00–3.50 Å", "structure": {"cell_A": [[6.88, 6.88, 0.0], [-6.88, 6.88, 0.0], [0.0, 0.0, 50.4]], "symbols": "Be S S Be Be S S Be Be S S Be Be S S Be Be S S Be Be S S Be Be S S Be Be S S Be Be S S Be Be S S Be Be S S Be Be S S Be Be S S Be Be S S Be Be S S Be Be S S Be Be S S Be Be S S Be Be S S Be Be S S Be Be S S Be Be S S Be Be S S Be Be S S Be Be S S Be Be S S Be Be S S Be Be S S Be Be S S Be Be S S Be Be S S Be Be S S Be Sr Se Sr Se Sr Se Sr Se Sr Se Sr Se Sr Se Sr Se Sr Se Sr Se Sr Se Sr Se Sr Se Sr Se Sr Se Sr Se Sr Se Sr Se Sr Se Sr Se Sr Se Sr Se Sr Se Sr Se Sr Se Sr Se Sr Se Sr Se Sr Se Sr Se", "substrate_atoms": 128, "positions_from_the_learned_potential_A": [[-3.44, 3.44, 7.27], [0.0, 5.02, 7.43], [-0.0, 1.86, 7.43], [-1.72, 5.16, 8.68], [5.16, 8.6, 8.68], [-1.73, 3.44, 9.91], [1.73, 3.44, 9.91], [3.44, 10.32, 11.13], [0.0, 3.44, 11.12], [0.0, 5.16, 12.32], [0.0, 1.72, 12.32], [-1.72, 5.16, 13.54], [5.16, 8.6, 13.54], [-1.72, 3.44, 14.75], [1.72, 3.44, 14.75], [3.44, 10.32, 15.97], [0.0, 3.44, 15.97], [0.0, 5.16, 17.19], [0.0, 1.72, 17.19], [-1.72, 5.16, 18.4], [5.16, 8.6, 18.4], [-1.72, 3.44, 19.62], [1.72, 3.44, 19.62], [3.44, 10.32, 20.82], [-0.01, 3.47, 20.78], [-0.01, 5.17, 22.11], [-0.05, 1.78, 22.06], [-1.87, 5.26, 23.34], [1.82, 5.2, 23.3], [-1.69, 3.52, 24.47], [1.8, 3.4, 24.41], [0.02, 3.47, 23.5], [0.0, 0.0, 7.27], [-3.44, 8.46, 7.43], [-3.44, 5.3, 7.43], [-5.16, 8.6, 8.68], [1.72, 12.04, 8.68], [-5.17, 6.88, 9.91], [-1.71, 6.88, 9.91], [6.88, 6.88, 11.13], [-3.44, 6.88, 11.12], [-3.44, 8.6, 12.32], [-3.44, 5.16, 12.32], [-5.16, 8.6, 13.54], [1.72, 12.04, 13.54], [-5.16, 6.88, 14.75], [-1.72, 6.88, 14.75], [0.0, 13.76, 15.97], [-3.44, 6.88, 15.97], [-3.44, 8.6, 17.19], [-3.44, 5.16, 17.19], [-5.16, 8.6, 18.4], [1.72, 12.04, 18.4], [-5.16, 6.88, 19.62], [-1.72, 6.88, 19.62], [-0.01, 13.7, 20.79], [-3.43, 6.9, 20.81], [-3.42, 8.61, 22.02], [-3.44, 5.18, 21.98], [-5.13, 8.54, 23.21], [-1.73, 8.61, 23.31], [-5.4, 6.8, 24.35], [-1.95, 6.97, 24.61], [-3.81, 7.39, 25.3], [0.0, 6.88, 7.27], [3.44, 8.46, 7.43], [3.44, 5.3, 7.43], [1.72, 8.6, 8.68], [1.72, 5.16, 8.68], [1.71, 6.88, 9.91], [5.17, 6.88, 9.91], [-0.0, 6.88, 11.13], [3.44, 6.88, 11.12], [3.44, 8.6, 12.32], [3.44, 5.16, 12.32], [1.72, 8.6, 13.54], [1.72, 5.16, 13.54], [1.72, 6.88, 14.75], [5.16, 6.88, 14.75], [0.0, 6.88, 15.97], [3.44, 6.88, 15.97], [3.44, 8.6, 17.19], [3.44, 5.16, 17.19], [1.72, 8.6, 18.4], [1.72, 5.16, 18.4], [1.72, 6.88, 19.62], [5.16, 6.88, 19.62], [0.0, 6.94, 20.81], [3.45, 6.87, 20.83], [3.43, 8.58, 22.01], [3.48, 5.15, 22.04], [1.77, 8.55, 23.28], [5.03, 8.61, 23.33], [1.68, 6.85, 24.58], [5.14, 6.86, 24.48], [3.45, 6.24, 25.32], [3.44, 3.44, 7.27], [0.0, 11.9, 7.43], [-0.0, 8.74, 7.43], [-1.72, 12.04, 8.68], [-1.72, 8.6, 8.68], [-1.73, 10.32, 9.91], [1.73, 10.32, 9.91], [3.44, 3.44, 11.13], [0.0, 10.32, 11.12], [0.0, 12.04, 12.32], [0.0, 8.6, 12.32], [-1.72, 12.04, 13.54], [-1.72, 8.6, 13.54], [-1.72, 10.32, 14.75], [1.72, 10.32, 14.75], [-3.44, 10.32, 15.97], [-0.0, 10.32, 15.97], [-0.0, 12.04, 17.19], [-0.0, 8.6, 17.19], [-1.72, 12.04, 18.4], [-1.72, 8.6, 18.4], [-1.72, 10.32, 19.62], [1.72, 10.32, 19.62], [-3.44, 10.32, 20.82], [-0.01, 10.28, 20.83], [-0.01, 12.01, 22.0], [0.0, 8.57, 22.09], [-1.67, 12.02, 23.27], [1.74, 12.0, 23.16], [-1.6, 10.32, 24.57], [1.96, 10.31, 24.38], [0.26, 10.46, 25.34], [-4.67, 7.88, 43.05], [0.84, 3.75, 43.13], [0.84, 3.75, 40.0], [-4.67, 7.88, 39.97], [-4.67, 7.88, 36.85], [0.83, 3.75, 36.85], [0.83, 3.75, 33.7], [-4.67, 7.88, 33.7], [-4.64, 7.85, 30.54], [0.89, 3.73, 30.53], [0.72, 3.79, 27.21], [-4.49, 7.84, 27.37], [-0.54, 6.51, 43.05], [-1.92, 9.26, 43.13], [-1.91, 9.26, 40.0], [-0.54, 6.51, 39.97], [-0.54, 6.5, 36.85], [-1.92, 9.25, 36.85], [-1.92, 9.25, 33.7], [-0.54, 6.5, 33.7], [-0.57, 6.46, 30.62], [-1.93, 9.3, 30.56], [-1.9, 9.21, 27.41], [-0.55, 6.47, 27.69], [0.84, 10.63, 43.05], [6.34, 6.51, 43.13], [6.34, 6.51, 40.0], [0.84, 10.63, 39.97], [0.83, 10.63, 36.85], [6.34, 6.5, 36.85], [6.34, 6.5, 33.7], [0.83, 10.63, 33.7], [0.82, 10.66, 30.61], [6.36, 6.51, 30.53], [6.39, 6.65, 27.17], [0.71, 10.73, 27.47], [-1.92, 2.38, 43.05], [-3.29, 5.13, 43.13], [-3.29, 5.13, 40.0], [-1.92, 2.38, 39.97], [-1.92, 2.37, 36.85], [-3.29, 5.12, 36.85], [-3.29, 5.12, 33.7], [-1.92, 2.37, 33.7], [-1.9, 2.38, 30.61], [-3.33, 5.11, 30.55], [-3.12, 4.91, 27.04], [-1.97, 2.27, 27.67], [3.59, 5.13, 43.05], [2.21, 7.88, 43.13], [2.21, 7.88, 40.0], [3.59, 5.13, 39.97], [3.59, 5.12, 36.85], [2.21, 7.88, 36.85], [2.21, 7.88, 33.7], [3.59, 5.12, 33.7], [3.59, 5.17, 30.52], [2.18, 7.9, 30.62], [2.08, 7.94, 27.53], [3.55, 5.25, 27.3]], "relaxed_positions_A": [[-3.44, 3.44, 7.27], [0.0, 5.02, 7.43], [-0.0, 1.86, 7.43], [-1.72, 5.16, 8.68], [5.16, 8.6, 8.68], [-1.73, 3.44, 9.91], [1.73, 3.44, 9.91], [3.44, 10.32, 11.13], [0.0, 3.44, 11.12], [0.0, 5.16, 12.32], [0.0, 1.72, 12.32], [-1.72, 5.16, 13.54], [5.16, 8.6, 13.54], [-1.72, 3.44, 14.75], [1.72, 3.44, 14.75], [3.44, 10.32, 15.97], [0.0, 3.44, 15.97], [0.0, 5.16, 17.19], [0.0, 1.72, 17.19], [-1.72, 5.16, 18.4], [5.16, 8.6, 18.4], [-1.72, 3.44, 19.62], [1.72, 3.44, 19.62], [3.44, 10.31, 20.83], [-0.01, 3.46, 20.8], [-0.01, 5.17, 22.12], [-0.05, 1.77, 22.07], [-1.88, 5.24, 23.36], [1.82, 5.19, 23.32], [-1.71, 3.51, 24.5], [1.8, 3.4, 24.45], [0.02, 3.48, 23.58], [0.0, 0.0, 7.27], [-3.44, 8.46, 7.43], [-3.44, 5.3, 7.43], [-5.16, 8.6, 8.68], [1.72, 12.04, 8.68], [-5.17, 6.88, 9.91], [-1.71, 6.88, 9.91], [6.88, 6.88, 11.13], [-3.44, 6.88, 11.12], [-3.44, 8.6, 12.32], [-3.44, 5.16, 12.32], [-5.16, 8.6, 13.54], [1.72, 12.04, 13.54], [-5.16, 6.88, 14.75], [-1.72, 6.88, 14.75], [0.0, 13.76, 15.97], [-3.44, 6.88, 15.97], [-3.44, 8.6, 17.19], [-3.44, 5.16, 17.19], [-5.16, 8.6, 18.4], [1.72, 12.04, 18.4], [-5.16, 6.88, 19.62], [-1.72, 6.88, 19.62], [-0.01, 13.7, 20.81], [-3.43, 6.9, 20.83], [-3.42, 8.61, 22.03], [-3.44, 5.18, 21.99], [-5.13, 8.54, 23.23], [-1.72, 8.6, 23.34], [-5.4, 6.82, 24.36], [-1.95, 6.96, 24.62], [-3.81, 7.36, 25.33], [0.0, 6.88, 7.27], [3.44, 8.46, 7.43], [3.44, 5.3, 7.43], [1.72, 8.6, 8.68], [1.72, 5.16, 8.68], [1.71, 6.88, 9.91], [5.17, 6.88, 9.91], [-0.0, 6.88, 11.13], [3.44, 6.88, 11.12], [3.44, 8.6, 12.32], [3.44, 5.16, 12.32], [1.72, 8.6, 13.54], [1.72, 5.16, 13.54], [1.72, 6.88, 14.75], [5.16, 6.88, 14.75], [0.0, 6.88, 15.97], [3.44, 6.88, 15.97], [3.44, 8.6, 17.19], [3.44, 5.16, 17.19], [1.72, 8.6, 18.4], [1.72, 5.16, 18.4], [1.72, 6.88, 19.62], [5.16, 6.88, 19.62], [0.0, 6.93, 20.82], [3.45, 6.86, 20.84], [3.43, 8.58, 22.02], [3.47, 5.15, 22.05], [1.77, 8.55, 23.3], [5.02, 8.61, 23.36], [1.69, 6.85, 24.59], [5.14, 6.85, 24.51], [3.45, 6.23, 25.36], [3.44, 3.44, 7.27], [0.0, 11.9, 7.43], [-0.0, 8.74, 7.43], [-1.72, 12.04, 8.68], [-1.72, 8.6, 8.68], [-1.73, 10.32, 9.91], [1.73, 10.32, 9.91], [3.44, 3.44, 11.13], [0.0, 10.32, 11.12], [0.0, 12.04, 12.32], [0.0, 8.6, 12.32], [-1.72, 12.04, 13.54], [-1.72, 8.6, 13.54], [-1.72, 10.32, 14.75], [1.72, 10.32, 14.75], [-3.44, 10.32, 15.97], [0.0, 10.32, 15.97], [0.0, 12.04, 17.19], [0.0, 8.6, 17.19], [-1.72, 12.04, 18.4], [-1.72, 8.6, 18.4], [-1.72, 10.32, 19.62], [1.72, 10.32, 19.62], [-3.44, 10.32, 20.84], [-0.01, 10.28, 20.84], [-0.01, 12.01, 22.02], [0.0, 8.56, 22.09], [-1.67, 12.02, 23.3], [1.74, 12.0, 23.19], [-1.6, 10.31, 24.59], [1.94, 10.31, 24.4], [0.26, 10.46, 25.37], [-4.67, 7.9, 43.09], [0.84, 3.77, 43.18], [0.84, 3.77, 40.04], [-4.67, 7.9, 40.02], [-4.67, 7.89, 36.89], [0.84, 3.77, 36.89], [0.84, 3.77, 33.75], [-4.67, 7.89, 33.75], [-4.65, 7.87, 30.6], [0.89, 3.74, 30.56], [0.73, 3.8, 27.28], [-4.49, 7.85, 27.4], [-0.54, 6.52, 43.09], [-1.91, 9.27, 43.18], [-1.91, 9.27, 40.04], [-0.54, 6.52, 40.02], [-0.54, 6.52, 36.89], [-1.92, 9.27, 36.89], [-1.92, 9.27, 33.75], [-0.54, 6.52, 33.75], [-0.56, 6.48, 30.67], [-1.93, 9.3, 30.6], [-1.9, 9.23, 27.48], [-0.53, 6.5, 27.74], [0.84, 10.65, 43.09], [6.34, 6.52, 43.18], [6.34, 6.52, 40.04], [0.84, 10.65, 40.02], [0.84, 10.65, 36.89], [6.34, 6.52, 36.89], [6.34, 6.52, 33.75], [0.84, 10.65, 33.75], [0.82, 10.67, 30.66], [6.36, 6.51, 30.55], [6.38, 6.65, 27.23], [0.71, 10.74, 27.5], [-1.91, 2.39, 43.09], [-3.29, 5.15, 43.18], [-3.29, 5.15, 40.04], [-1.91, 2.39, 40.02], [-1.92, 2.39, 36.89], [-3.29, 5.14, 36.89], [-3.29, 5.14, 33.75], [-1.92, 2.39, 33.75], [-1.9, 2.39, 30.66], [-3.32, 5.12, 30.57], [-3.12, 4.96, 27.24], [-1.96, 2.29, 27.71], [3.59, 5.15, 43.09], [2.21, 7.9, 43.18], [2.22, 7.9, 40.04], [3.59, 5.15, 40.02], [3.59, 5.14, 36.89], [2.21, 7.89, 36.89], [2.21, 7.89, 33.75], [3.59, 5.14, 33.75], [3.59, 5.18, 30.58], [2.19, 7.91, 30.66], [2.09, 7.96, 27.57], [3.54, 5.26, 27.34]], "largest_force_eV_per_A": 0.042}, "notes_on_the_results": {"warnings": ["BeS's bare levels, and so the dipole, are those of its partly filled plane, and may be far from a real surface's. So may the line-up, where the crystals hardly bond.", "The joined cell has rearranged, moving an atom of Be in BeS by 2.1 Å, and another search could end elsewhere.", "Alone, the slab of BeS has rearranged, moving an atom of Be by 1.8 Å, much as in the joined cell. Its bare levels are that slab's, and the work is measured against it."]}, "run_times": ["structure search with the learned potential PET-MAD and D3 (188 atoms): 405 s on 16 vCPUs (AMD EPYC).", "r²SCAN+rVV10 potentials and edges of a bulk crystal in our DFT code, 2 runs (2 atoms): 4 to 7 s each on 16 vCPUs (AMD EPYC, Intel Xeon).", "HSE06 band edges of a bulk crystal in our DFT code, 2 runs (2 atoms): 6 s each on 16 vCPUs (AMD EPYC).", "r²SCAN+rVV10 relaxation of a slab in our DFT code, 5 runs (60 to 188 atoms): 38 to 438 s each on 16 vCPUs (AMD EPYC).", "r²SCAN+rVV10 single point of a slab in our DFT code, 5 runs (60 to 188 atoms): 22 to 132 s each on 16 vCPUs (AMD EPYC, Intel Xeon)."]}